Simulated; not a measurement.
{"formula": "Ta3MoZn8", "space_group": "P3m1", "property": "plasma frequency and Fermi velocity", "method": {"name": "r²SCAN", "program": "The DFT code and BoltzTraP2 26.3.1", "known_error": "In our tests on 28 metals, its plasma frequencies missed the measured ones by 13% in the median and were mostly too high, most of all in the magnets Fe and FeSn, at 1.7 and 2.6 times the measured."}, "notes": ["BoltzTraP2 interpolated the bands from 147 irreducible k-points. The sums over the Fermi surface are at 300 K, without spin–orbit coupling. The plasma frequency is Drude's, unscreened. All electrons are taken to have one mean free path λ, which isn't calculated. Correlations that make electrons heavier are left out."], "values": {"plasma_frequency_eV": 3.18, "rms_fermi_velocity_1e5_m_per_s": 3.9, "resistivity_times_mean_free_path_1e-16_ohm_m2": 20.0, "lowest_plasma_frequency_eV": 2.77, "highest_plasma_frequency_eV": 3.86, "resistivity_times_mean_free_path_along_best_axis_1e-16_ohm_m2": 13.6, "resistivity_times_mean_free_path_along_worst_axis_1e-16_ohm_m2": 26.1}, "structure": {"cell": {"a": 4.974, "c": 8.012}, "sites": [["Ta", "1a", 0, 0, 0], ["Ta", "1a", 0, 0, 0.3676], ["Ta", "1b", "1/3", "2/3", 0.5085], ["Mo", "1b", "1/3", "2/3", 0.8684], ["Zn", "1c", "2/3", "1/3", 0.4358], ["Zn", "1c", "2/3", "1/3", 0.9359], ["Zn", "3d", 0.4943, 0.5057, 0.1854], ["Zn", "3d", 0.8386, 0.1614, 0.6868]], "relaxed_in": "r²SCAN", "starting_structure": "a guess, made by putting other elements into another crystal's structure, and relaxing or resizing it with learned potentials"}, "ground_state": {"method": "r²SCAN", "program": "dft", "energy_above_hull_meV_per_atom": 0, "magnetic_order": "none"}, "notes_on_the_results": {"notes": ["The plasma frequency is 2.77 eV in the ab plane and 3.86 along c, with a root mean square of 3.18. On their own k-mesh, these sums have 0.36 states per eV and atom at the Fermi level.", "The resistivity times λ is 26.1 × 10⁻¹⁶ Ω m² in the ab plane and 13.6 along c, with a harmonic mean of 20.0."]}, "run_times": {"this_property": ["r²SCAN single point with band energies (12 atoms, 288 k-points, bands at 54 k-points): 31 s on 4 vCPUs (AMD EPYC).", "r²SCAN single point with band energies, 2 runs (12 atoms, 288 k-points): 13 s (bands at 147 k-points) and 34 s (bands at 320 k-points) on 16 vCPUs (AMD EPYC).", "BoltzTraP2, band interpolation and Boltzmann transport, 2 runs (12 atoms): 3 s (6 bands, 54 irreducible k-points) and 3 s (5 bands, 147 irreducible k-points) on 4 vCPUs (AMD EPYC).", "Together these used 15 vCPU-minutes."]}}